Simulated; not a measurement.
{"series": "Pairs of Si on a site of Zr with a defect on a site of O in monoclinic ZrO2, at the charge +2", "what_changes": "the partner", "about": "These values are gathered from the members' own records, and the series may have further members that aren't given here. A pair of members is compared in the methods that have both. The methods disagree on it if two put it in opposite orders, each by more than any stated margin, and it's otherwise too close to tell if one is within that margin. Signs are counted likewise. A percentage is null where the mean size is within the margin. Agreement between methods doesn't show that they're right.", "quantities": [{"quantity": "the relaxation volume with the Fermi level tied to the conduction band's edge, in Å³", "methods_and_checks": ["Plane-wave PAW DFT, from supercells' stresses, with each method on its own lattice. Against measurements, and as a share of their mean size, HSE06 missed the volumes of 12 dopants in Si, Ge, GaAs and diamond by 20% on average, the pressure shifts of 16 levels in Si, Ge, GaAs and InP by 19%, and the traceless dipoles of 6 defects in Si and diamond by 26%, with every clear sign right. Most of those levels' shifts are largely the band's own. No other host was checked, and so no oxide or nitride."], "members": [{"member": "C on a site of O", "HSE06": -2.9, "r²SCAN": -2.5}, {"member": "N on a site of O", "HSE06": 1.7, "DD-r²SCAN": 1.6, "r²SCAN": 1.7}, {"member": "a vacancy of O", "note": "This volume depends on the supercell, as a larger one changed it by +0.7 Å³ in r²SCAN, or 6% of the host's volume per atom."}]}]}